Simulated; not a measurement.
{"series": "Local modes of C_Si–v_Si in α-quartz SiO₂, by charge", "what_changes": "the charge", "about": "These values are gathered from the members' own records, and the series may have further members that aren't given here. A pair of members is compared in the methods that have both. The methods disagree on it if two put it in opposite orders, each by more than any stated margin, and it's otherwise too close to tell if one is within that margin. Signs are counted likewise. A percentage is null where the mean size is within the margin. Agreement between methods doesn't show that they're right.", "quantities": [{"quantity": "the harmonic wavenumber of the highest local vibrational mode of the defect's light atoms and their neighbours, in cm⁻¹", "methods_and_checks": ["Plane-wave PAW DFT in VASP, by finite displacements, in cells of 64 to 224 sites. Each method relaxes the defect itself, on one fixed lattice. A mode counts as local only outside the host's phonon bands, so a defect with none may still vibrate faster than one whose mode lies in a gap between them. Another method's value is for the mode that is highest in r²SCAN, though it may not be that method's own highest. It's r²SCAN's value times their ratio, which may be from a smaller cell or fewer k-points. A small v is a vacancy. For modes of heavier atoms, r²SCAN passed a check against 45 measured lines in semiconductors, with none in an oxide. It found no mode for one. Its harmonic values of the rest were 2.0% off on average and 9% at worst, and its changes between defects in one host were 8% off, with the right sign in 269 of the 270 that were over 3%. HSE06 was about 2% off, and PBEsol and RPBE 3 to 4% too low."], "members": [{"member": "-4", "note": "In r²SCAN it lies 45% above the host's phonon bands. The light atom with the largest share is C (65%), which is nearest to O at 1.20 Å and O at 1.33 Å. Its form may be metastable in r²SCAN.", "r²SCAN": 1774.0, "PBEsol": 1747.0, "RPBE": 1735.0}, {"member": "0", "note": "In r²SCAN it lies in the gap between the host's phonon bands, from 861 to 1062 cm⁻¹. The light atom with the largest share is C (32%), which is nearest to O at 1.36 Å and O at 1.38 Å. It's sensitive to the cell's size.", "r²SCAN": 1017.0, "PBEsol": 1004.0, "RPBE": 975.0}], "agreement": {"margin": 10.0, "all methods": {"on_each_member's_sign": {"agree": 2, "disagree": 0}, "on_each_pair's_order": {"agree": 1, "disagree": 0}}, "PBEsol against r²SCAN": {"on_each_member's_sign": {"agree": 2, "disagree": 0}, "on_each_pair's_order": {"agree": 1, "disagree": 0}, "mean_difference": -20.0, "mean_absolute_difference_as_percent_of_the_mean_size": 1.4, "mean_absolute_difference_in_changes_between_members_as_percent_of_their_mean_size": 1.8}, "RPBE against r²SCAN": {"on_each_member's_sign": {"agree": 2, "disagree": 0}, "on_each_pair's_order": {"agree": 1, "disagree": 0}, "mean_difference": -40.5, "mean_absolute_difference_as_percent_of_the_mean_size": 2.9, "mean_absolute_difference_in_changes_between_members_as_percent_of_their_mean_size": 0.4}}}]}